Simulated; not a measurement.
{"material": "β-Si₃N₄ on Si(111)", "what": "A dielectric film's permittivity, and the inverse capacitance of its ideal interface, calculated in r²SCAN+rVV10", "check_against_measurements": "Neither the interface capacitance nor the permittivity was checked against measurements on such a channel. On six capacitors the same method's interface capacitance failed its check, doing worse than guessing. So it is only this model interface's, and shouldn't be taken for a real device's.", "starting_cell": "The slab has 32 Å of Si(111), at r²SCAN's lattice constant (a = 5.444 Å), under 14 Å of β-Si₃N₄. The β-Si₃N₄ is stretched by 1.2% in the plane. It is a (0001) film, with one cell on 2×2 of silicon's, and three more Si and two more N atoms join the two crystals. No bond dangles, and hydrogen closes both outer faces. The cell has six Si atoms that bond both to N and to the semiconductor. They lie over 3.2 Å of height, and of them one has one N neighbour, two have two N neighbours and three have three N neighbours. Five N atoms each bridge two or three of them. The joint is strained, with Si–Si bonds of 2.29 to 2.52 Å and distorted angles. Joints of 16 compositions were annealed by switching bonds under a model of springs. The learned potential PET-MAD picked and annealed eight fully bonded ones, and this was the lowest of those in r²SCAN, by 0.54 eV a cell. It is a model, and not a measured structure. It was relaxed in r²SCAN with its top free. Two dozen coolings of 3 ps with PET-MAD, which began at 700 to 1900 K, all returned to it. Those r²SCAN runs were in the DFT code. The runs that made it aren't among those below.", "relaxation": "r²SCAN+rVV10 in the DFT code relaxed that cell again, to 0.01 eV/Å, on r²SCAN's lattice, at which it leaves the channel in slight tension (about 0.6% in Ge), with no spin and with only its lowest 3 Å held. No atom moved more than 0.10 Å. It wasn't searched for unstable modes.", "warnings": ["The channel is only about 2 to 3 nm thick, so it is a quantum well and not a wafer's inversion layer. The inverse capacitance includes the carriers' depth in it, and so depends on its thickness, on their sign and density, and on whether the interface holds them. In many such cells they spread through the whole well.", "The k-mesh is too coarse to resolve the subbands away from Γ, or any other valleys, and there is no spin–orbit coupling. Neither effect was tested."], "definitions": "The permittivity is along the film's normal. For a film of thickness t, 1/C per area is t/(ε ε₀) plus this one interface's inverse capacitance, and a capacitor's other interface adds its own. t counts from an arbitrary plane between the two sides, at the height 39.74 Å in the structure below, and each Å by which that plane is moved into the film adds 11.29/ε m²/F. A negative value only means that the film acts thinner than t. The added oxide thickness is the same quantity in Å of SiO₂. The channel's quantum capacitance is left out, and is a further term in series, which can be far larger.", "with_relaxed_ions": {"method": "r²SCAN+rVV10, on 4×4 k-points with 0.026 eV of Fermi–Dirac smearing. A charged sheet over the film draws in 3×10¹² holes per cm², and the values come from a straight line through the potential's change in the film. The ions relax in its field, at 0 K, with the film free along its normal and in shear but clamped in its plane. Constant forces cancel those that the first relaxation left.", "program": "The DFT code (PAW, 500 eV)", "known_error": "The inverse capacitance depends on the model by several m²/F. Two of CaF₂ on Si(111), with 20 and 30 Å of Si, differ by 3.2. Four of SiO₂ on Si(001), with different bonding, were nearly 5 apart in a trial, which missed our bar of 2.9. The permittivity's error is unknown here. In thicker, unstrained crystalline films on metals it was a median of 4% from measurements, but four of five above 30 were 18 to 110% too high.", "errors_from_the_lines_bend_and_any_leak_alone": {"permittivity": 0.07, "inverse_capacitance_m2_per_F": 0.1}, "static_permittivity": 7.7, "inverse_interface_capacitance_m2_per_F": 11.6, "added_oxide_thickness_A": 4.0}, "with_frozen_ions": {"method": "r²SCAN+rVV10, on 4×4 k-points with 0.026 eV of Fermi–Dirac smearing. A charged sheet over the film draws in 3×10¹² holes per cm², and the values come from a straight line through the potential's change in the film. The ions are frozen.", "program": "The DFT code (PAW, 500 eV)", "known_error": "The inverse capacitance depends on the model by several m²/F. Two of CaF₂ on Si(111), with 20 and 30 Å of Si, differ by 3.2. Four of SiO₂ on Si(001), with different bonding, were nearly 5 apart in a trial, which missed our bar of 2.9. The permittivity's error is unknown here. In thicker, unstrained crystalline films on metals it was 5% too high on average.", "errors_from_the_lines_bend_and_any_leak_alone": {"permittivity": 0.01, "inverse_capacitance_m2_per_F": 0.07}, "electronic_permittivity": 4.1, "inverse_interface_capacitance_m2_per_F": 12.8, "added_oxide_thickness_A": 4.4}, "structure": {"about": "As relaxed above.", "cell_in_the_plane_A": [[7.699, 0.0], [-3.85, 6.668]], "symbols": "Si Si Si Si Si Si Si Si Si Si Si Si Si Si Si Si Si Si Si Si Si Si Si Si Si Si Si Si Si Si Si Si Si Si Si Si Si Si Si Si Si Si Si Si Si Si Si Si Si Si Si Si Si Si Si Si Si Si Si Si Si Si Si Si Si Si Si Si Si Si Si Si Si Si Si Si Si Si Si Si H H H H N Si Si Si N N N N Si Si Si N N N N Si Si Si N N N N Si Si Si N N N N Si Si Si N N N N Si Si Si N N N N Si Si Si N N N N Si Si Si N N N N Si Si Si N N N N Si Si Si N N N H H H H H H Si Si Si N N", "positions_A": "3.75 6.50 36.83; 1.83 3.26 37.06; -1.88 3.46 36.81; 4.06 0.42 37.23; 0.08 4.71 36.41; 3.76 4.31 36.12; 5.87 1.23 35.99; 1.91 1.05 36.31; 0.03 4.54 33.99; 3.81 4.38 33.79; 5.80 1.13 33.70; 1.95 1.07 33.92; 3.82 2.18 33.00; 1.92 5.55 33.02; -1.93 5.53 33.12; 0.06 2.29 33.14; 3.84 2.20 30.67; 1.92 5.55 30.68; -1.92 5.54 30.75; 0.04 2.26 30.77; 0.01 0.02 29.98; 1.93 3.34 29.89; -1.91 3.33 29.96; -0.01 6.65 29.91; 0.01 0.01 27.61; 1.93 3.33 27.55; -1.91 3.33 27.60; 0.00 6.66 27.56; 0.00 4.44 26.78; 3.86 4.45 26.81; 5.78 1.11 26.81; 1.93 1.11 26.79; 0.00 4.44 24.43; 3.86 4.45 24.46; 5.78 1.11 24.46; 1.93 1.11 24.44; 3.86 2.22 23.67; 1.93 5.56 23.67; -1.92 5.56 23.65; 0.00 2.22 23.66; 3.85 2.22 21.32; 1.93 5.56 21.31; -1.92 5.56 21.30; 0.00 2.22 21.31; -3.85 6.67 20.52; 1.93 3.33 20.53; -1.92 3.33 20.52; 3.85 0.00 20.53; -3.85 6.67 18.17; 1.93 3.33 18.18; -1.92 3.33 18.17; 3.85 0.00 18.18; 0.00 4.45 17.39; 3.85 4.44 17.39; 5.78 1.11 17.39; 1.93 1.11 17.39; 0.00 4.45 15.04; 3.85 4.44 15.04; 5.78 1.11 15.04; 1.93 1.11 15.04; 3.85 2.22 14.26; 1.93 5.56 14.26; -1.92 5.56 14.26; 0.00 2.22 14.26; 3.85 2.22 11.90; 1.93 5.56 11.90; -1.92 5.56 11.90; 0.00 2.22 11.90; -3.85 6.67 11.12; 1.93 3.33 11.12; -1.92 3.33 11.12; 0.00 6.67 11.12; 0.00 0.00 8.77; 1.92 3.33 8.77; -1.92 3.33 8.77; 3.85 0.00 8.77; 0.00 4.45 7.98; 3.85 4.45 7.98; 5.77 1.11 7.98; 1.92 1.11 7.98; 0.00 4.45 6.50; 3.85 4.45 6.50; 5.77 1.11 6.50; 1.92 1.11 6.50; -0.60 5.93 40.27; 1.66 0.02 40.43; -0.33 4.21 40.45; 4.64 0.30 40.32; 1.84 1.78 40.44; -1.93 3.45 40.35; 2.34 6.13 40.33; 3.29 3.79 41.75; 4.86 3.04 41.77; 3.10 5.52 41.80; 1.89 2.75 41.87; 4.63 1.30 41.78; -2.99 6.19 41.90; 0.48 3.80 41.93; -0.58 5.99 43.29; 1.68 0.03 43.32; -0.40 4.26 43.32; 4.67 0.36 43.25; 1.86 1.77 43.31; -1.99 3.51 43.25; 2.25 6.02 43.25; 3.25 3.78 44.71; 4.85 3.08 44.70; 3.06 5.52 44.71; 1.85 2.74 44.75; 4.68 1.34 44.70; -3.05 6.23 44.75; 0.43 3.75 44.76; -0.60 6.00 46.19; 1.65 0.03 46.20; -0.41 4.27 46.19; 4.65 0.37 46.16; 1.83 1.77 46.19; -2.00 3.55 46.16; 2.22 6.02 46.16; 3.24 3.78 47.61; 4.84 3.08 47.61; 3.04 5.52 47.61; 1.84 2.74 47.63; 4.67 1.34 47.61; -3.06 6.23 47.63; 0.42 3.77 47.64; -0.61 6.01 49.10; 1.64 0.04 49.08; -0.42 4.27 49.08; 4.64 0.37 49.06; 1.81 1.78 49.07; -2.01 3.55 49.06; 2.21 6.02 49.05; 3.23 3.78 50.53; 4.83 3.08 50.50; 3.04 5.52 50.50; 1.83 2.75 50.51; 4.66 1.34 50.51; -3.06 6.24 50.52; 0.40 3.77 50.52; -0.62 6.01 52.10; 1.63 0.04 51.98; -0.43 4.27 51.98; 4.64 0.37 51.97; 1.83 1.77 51.94; -2.03 3.58 51.93; 2.19 6.00 51.93; 3.23 3.78 53.53; 4.84 3.14 53.39; 2.99 5.50 53.39; 1.87 2.72 53.40; 4.68 1.42 53.34; -3.15 6.22 53.34; 0.46 3.71 53.35; 5.63 3.57 54.56; 2.21 5.97 54.56; 1.85 1.81 54.57; 4.38 0.98 54.19; -2.62 6.19 54.21; 0.22 4.19 54.21; 3.56 6.65 39.13; 0.99 2.72 39.21; 5.75 2.49 38.87; -0.39 1.71 38.91; 4.58 1.16 38.83"}, "run_times": ["r²SCAN+rVV10 relaxation of the stack in the DFT code (165 atoms): 173 s on 32 vCPUs (AMD EPYC).", "r²SCAN+rVV10 gating of the stack with frozen ions in the DFT code (165 atoms): 641 s on 16 vCPUs (AMD EPYC).", "r²SCAN+rVV10 gating of the stack with relaxed ions in the DFT code (165 atoms): 1,398 s on 32 vCPUs (AMD EPYC)."]}